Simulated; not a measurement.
{"series": "The ideal strength of fcc Cu in tension along [1 0 0], by pressure", "what_changes": "the hydrostatic pressure", "about": "These values are gathered from the members' own records, and the series may have further members that aren't given here. A pair of members is compared in the methods that have both. The methods disagree on it if two put it in opposite orders, each by more than any stated margin, and it's otherwise too close to tell if one is within that margin. Signs are counted likewise. A percentage is null where the mean size is within the margin. Agreement between methods doesn't show that they're right.", "quantities": [{"quantity": "the peak stress, in GPa", "methods_and_checks": [{"for": ["-2 GPa", "4 GPa", "8 GPa"], "about": "The ideal strength is the first peak of the true stress against the engineering strain, along a path that keeps the cell's periodicity and the symmetry that the load leaves. It is an upper bound for a crystal with no defects, and real ones usually fail far below it. Each functional followed its own path in VASP 6.6.1 (a patched build). Values of this sort haven't been checked against measurements."}, {"for": ["0 GPa"], "about": "The ideal strength is the first peak of the true stress against the engineering strain, along a path that keeps the cell's periodicity and the symmetry that the load leaves. It is an upper bound for a crystal with no defects, and real ones usually fail far below it. Each functional followed its own path in VASP 6.6.1 (a patched build). On the cases calculated so far, the main method missed its check against published measurements, most of them taken from abstracts or at second hand: the limit in tension should be at least the strength of the best whiskers, nanowires and sheets, and was 2.4 times that at the median of 31 axes. But it was over 10% below in 5, mostly fcc metals along [1 1 0], whose measurements are themselves doubtful. Over all, the order was right in 84% of the pairs whose measurements differ by over 30%."}], "members": [{"member": "-2 GPa", "note": "In r²SCAN the path becomes unstable at no more than 10.0% strain and 10.0 GPa, which is 39% of its highest stress, by a long elastic wave that runs along about (0.7, -0.7, 0) in x, y and z and moves the atoms along (0.7, 0.7, 0). Beyond that the crystal would leave this path. It may fail there, or turn into a less symmetric form that carries more, which wasn't followed.", "r2SCAN": 25.8, "PBEsol": 27.3, "RPBE": 19.6}, {"member": "0 GPa", "note": "In r²SCAN the path becomes unstable at about 9.3% strain and 9.78 GPa, which is 35% of its highest stress, by a long elastic wave that runs along about (0.7, -0.7, 0) in x, y and z and moves the atoms along (0.7, 0.7, 0). Beyond that the crystal would leave this path. It may fail there, or turn into a less symmetric form that carries more, which wasn't followed.", "r2SCAN": 27.9, "PBEsol": 29.4, "RPBE": 21.6}, {"member": "4 GPa", "note": "In r²SCAN the path becomes unstable at about 9.1% strain and 10.4 GPa, which is 32% of its highest stress, by a long elastic wave that runs along about (0.7, -0.7, 0) in x, y and z and moves the atoms along (0.7, 0.7, 0). Beyond that the crystal would leave this path. It may fail there, or turn into a less symmetric form that carries more, which wasn't followed.", "r2SCAN": 31.9, "PBEsol": 33.4, "RPBE": 25.8}, {"member": "8 GPa", "note": "In r²SCAN the path becomes unstable at about 8.9% strain and 11.0 GPa, which is 30% of its highest stress, by a long elastic wave that runs along about (0.7, -0.7, 0) in x, y and z and moves the atoms along (0.7, 0.7, 0). Beyond that the crystal would leave this path. It may fail there, or turn into a less symmetric form that carries more, which wasn't followed.", "r2SCAN": 35.9, "PBEsol": 37.5, "RPBE": 29.8}], "agreement": {"margin": 0.2, "all methods": {"on_each_member's_sign": {"agree": 4, "disagree": 0}, "on_each_pair's_order": {"agree": 6, "disagree": 0}}, "PBEsol against r2SCAN": {"on_each_member's_sign": {"agree": 4, "disagree": 0}, "on_each_pair's_order": {"agree": 6, "disagree": 0}, "mean_difference": 1.53, "mean_absolute_difference_as_percent_of_the_mean_size": 5.0, "mean_absolute_difference_in_changes_between_members_as_percent_of_their_mean_size": 0.9}, "RPBE against r2SCAN": {"on_each_member's_sign": {"agree": 4, "disagree": 0}, "on_each_pair's_order": {"agree": 6, "disagree": 0}, "mean_difference": -6.17, "mean_absolute_difference_as_percent_of_the_mean_size": 20.3, "mean_absolute_difference_in_changes_between_members_as_percent_of_their_mean_size": 2.0}}}, {"quantity": "the strain at the peak, in per cent", "methods_and_checks": [{"for": ["-2 GPa", "4 GPa", "8 GPa"], "about": "The ideal strength is the first peak of the true stress against the engineering strain, along a path that keeps the cell's periodicity and the symmetry that the load leaves. It is an upper bound for a crystal with no defects, and real ones usually fail far below it. Each functional followed its own path in VASP 6.6.1 (a patched build). Values of this sort haven't been checked against measurements."}, {"for": ["0 GPa"], "about": "The ideal strength is the first peak of the true stress against the engineering strain, along a path that keeps the cell's periodicity and the symmetry that the load leaves. It is an upper bound for a crystal with no defects, and real ones usually fail far below it. Each functional followed its own path in VASP 6.6.1 (a patched build). On the cases calculated so far, the main method missed its check against published measurements, most of them taken from abstracts or at second hand: the limit in tension should be at least the strength of the best whiskers, nanowires and sheets, and was 2.4 times that at the median of 31 axes. But it was over 10% below in 5, mostly fcc metals along [1 1 0], whose measurements are themselves doubtful. Over all, the order was right in 84% of the pairs whose measurements differ by over 30%."}], "members": [{"member": "-2 GPa", "note": "In r²SCAN the path becomes unstable at no more than 10.0% strain and 10.0 GPa, which is 39% of its highest stress, by a long elastic wave that runs along about (0.7, -0.7, 0) in x, y and z and moves the atoms along (0.7, 0.7, 0). Beyond that the crystal would leave this path. It may fail there, or turn into a less symmetric form that carries more, which wasn't followed.", "r2SCAN": 37.5, "PBEsol": 37.5, "RPBE": 35.0}, {"member": "0 GPa", "note": "In r²SCAN the path becomes unstable at about 9.3% strain and 9.78 GPa, which is 35% of its highest stress, by a long elastic wave that runs along about (0.7, -0.7, 0) in x, y and z and moves the atoms along (0.7, 0.7, 0). Beyond that the crystal would leave this path. It may fail there, or turn into a less symmetric form that carries more, which wasn't followed.", "r2SCAN": 37.5, "PBEsol": 37.5, "RPBE": 35.0}, {"member": "4 GPa", "note": "In r²SCAN the path becomes unstable at about 9.1% strain and 10.4 GPa, which is 32% of its highest stress, by a long elastic wave that runs along about (0.7, -0.7, 0) in x, y and z and moves the atoms along (0.7, 0.7, 0). Beyond that the crystal would leave this path. It may fail there, or turn into a less symmetric form that carries more, which wasn't followed.", "r2SCAN": 37.5, "PBEsol": 40.0, "RPBE": 37.5}, {"member": "8 GPa", "note": "In r²SCAN the path becomes unstable at about 8.9% strain and 11.0 GPa, which is 30% of its highest stress, by a long elastic wave that runs along about (0.7, -0.7, 0) in x, y and z and moves the atoms along (0.7, 0.7, 0). Beyond that the crystal would leave this path. It may fail there, or turn into a less symmetric form that carries more, which wasn't followed.", "r2SCAN": 40.0, "PBEsol": 40.0, "RPBE": 40.0}], "agreement": {"margin": 2.0, "all methods": {"on_each_member's_sign": {"agree": 4, "disagree": 0}, "on_each_pair's_order": {"agree": 2, "disagree": 0, "too_close_to_tell": 4}}, "PBEsol against r2SCAN": {"on_each_member's_sign": {"agree": 4, "disagree": 0}, "on_each_pair's_order": {"agree": 2, "disagree": 0, "too_close_to_tell": 4}, "mean_difference": 0.625, "mean_absolute_difference_as_percent_of_the_mean_size": 1.6, "mean_absolute_difference_in_changes_between_members_as_percent_of_their_mean_size": null}, "RPBE against r2SCAN": {"on_each_member's_sign": {"agree": 4, "disagree": 0}, "on_each_pair's_order": {"agree": 3, "disagree": 0, "too_close_to_tell": 3}, "mean_difference": -1.25, "mean_absolute_difference_as_percent_of_the_mean_size": 3.3, "mean_absolute_difference_in_changes_between_members_as_percent_of_their_mean_size": null}}}]}